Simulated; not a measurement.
{"material": "R-3c Fe₂O₃(0001) on R-3m Bi₂Se₃(0001)", "family": "junctions of semiconductors and insulators", "design": {"substrate": "Bi2Se3", "film": "Fe2O3", "fit": 1}, "method": "One abrupt interface between two stoichiometric slabs in vacuum, at 0 K, with the film strained to the substrate. Indices are on the axes of each space group's standard setting. Each crystal was relaxed beforehand in r²SCAN+rVV10 in VASP. The learned potential PET-MAD ranked its faces and endings, and with D3 chose the arrangement, and but for magnetic metals and some other magnets set the film's thinning and inner displacements and each slab's far face, which DFT holds as they are. r²SCAN+rVV10 in our DFT code (PAW, 480 eV, dipole correction) relaxed up to 6 Å on each side of the interface, and the same atoms of each slab alone, for up to three pairs of endings. The values are those of the pair with the highest work of separation less the cost of its two cuts, which is the potential's less what the bare slabs gain in DFT. Band edges are those of the unstrained bulk crystals in HSE06, plus any spin–orbit shift, lined up by the atoms' potentials in each slab's middle, and followed to the interface along any field there. The spin–orbit shifts of Bi₂Se₃ are HSE06's own, on that build. They're how far the whole zone's edges move, against the mean potential, when the coupling is turned on.", "check_against_measurements": {"summary": "The valence offsets were compared with published measurements on 103 pairs, whatever face was measured, and the conduction offsets on 40, many of them derived from measured gaps. They were 0.91 and 0.93 eV off (root mean square). Half of the valence offsets were within 0.38 eV, but 19 missed by over 1 eV, and the worst by 3.9 eV. Sorted afterwards, those with a face that is said to be made neutral by a partly filled plane, or with a warning of a field, did no better than predicting no change, and those with a gap of over 6 eV were about 1.2 eV off. The work and the dipole are unchecked. About a fifth of the library was added after this comparison: most of its magnets, ordered alloys and semimetals, every crystal of over 24 atoms, and those with Pr, Nd or a noble gas.", "properties": {"valence offset": {"bar": "missed, with a mean error in a change of 0.92 eV, against a bar of 0.35 and 1.76 for predicting no change", "least_change_taken_as_resolved": "0.95 eV"}, "conduction offset": {"bar": "missed, with a mean error in a change of 0.70 eV, against a bar of 0.35 and 1.42 for predicting no change", "least_change_taken_as_resolved": "0.95 eV"}}}, "known_limit": "Our DFT code often warns that a k-mesh, which is shifted off Γ, lacks the crystal's symmetry. For 107 bulk crystals with that warning, the HSE06 gaps were within 0.1 eV of VASP's. Its effect on the slabs is untested.", "warnings": ["HSE06 can miss a magnet's gap by over 1 eV. It makes those of iron(III)'s and chromium(III)'s oxides too wide, and those of manganese(II)'s compounds too narrow.", "Nothing tests how far the two crystals would react in time, or whether this interface could be grown. Other faces, endings or oxygen contents can give very different values."], "caution": "Some of these results are doubtful; see the notes after them.", "substrate": {"formula": "Bi2Se3", "space_group": "R-3m", "lattice_lengths_A": [4.148, 4.148, 29.205], "face": "(0001)", "cells_in_the_ending": 1, "outer_planes_before_relaxing": "Se, Bi at 1.6 Å", "on_the_relaxed_bare_face": "each element's outermost atom lies at a depth of 0.0 Å for Se and 1.6 Å for Bi", "hse06_gap_eV": null, "r2scan_rvv10_gap_without_spin_orbit_coupling_eV": 0.57, "spin_orbit_coupling_included": true, "bare_ionisation_energy_eV": null, "bare_electron_affinity_eV": null}, "film": {"formula": "Fe2O3", "space_group": "R-3c", "lattice_lengths_A": [4.993, 4.993, 13.698], "face": "(0001)", "cells_in_the_ending": 1, "outer_planes_before_relaxing": "Fe, O₃ at 0.8 Å, Fe at 1.7 Å, Fe at 2.3 Å", "on_the_relaxed_bare_face": "each element's outermost atom lies at a depth of 0.0 Å for Fe and 0.5 Å for O", "space_group_note": "The group is that without the spins. The cell was relaxed in a magnetic order of lower symmetry.", "note": "The lattice lengths are the unstrained crystal's, and the bare levels the strained film's.", "hse06_gap_eV": 3.42, "r2scan_rvv10_gap_without_spin_orbit_coupling_eV": 1.54, "spin_orbit_coupling_included": false, "bare_ionisation_energy_eV": 5.05, "bare_electron_affinity_eV": 1.63}, "fit": "3 cells of Fe₂O₃(0001) on 4 of Bi₂Se₃(0001), with [01-10] along [1-210], in 59.6 Å² and 210 atoms; the film is strained by −4.1% and −4.1% in the plane and +2.7% along its normal", "values": {"valence_offset_eV": null, "conduction_offset_eV": null, "work_of_separation_J_per_m2": 0.69, "shortest_distance_across_A": 2.54, "interface_dipole_eV": -1.03, "alignment": null}, "standard_errors": {"valence_offset_eV": null, "conduction_offset_eV": null, "interface_dipole_eV": 0.2}, "definitions": {"valence_offset_eV": "The film's valence edge less the substrate's.", "conduction_offset_eV": "The film's conduction edge less the substrate's.", "work_of_separation_J_per_m2": "The energy to part the interface into two relaxed slabs, with the film still strained.", "shortest_distance_across_A": "The shortest distance between an atom of the substrate and one of the film.", "interface_dipole_eV": "How far joining raises the film's levels against the substrate's, from where a common vacuum level puts them.", "standard_errors": "Rough allowances for tied endings, a field in a slab, charge in r²SCAN's bands or a semimetal's gap on the k-mesh. They aren't statistical, and leave out the method's own error."}, "search": ["the learned potential PET-MAD, with D3's dispersion, relaxed 32 placings, and has a work of separation of 0.44 J/m² for this one", "Bi₂Se₃ ends, before relaxing and in one cell of its face, in Se, Bi at 1.6 Å", "Fe₂O₃ ends, before relaxing and in one cell of its face, in Fe, O₃ at 0.8 Å, Fe at 1.7 Å, Fe at 2.3 Å", "the potential has no spin, and was given Ga in place of Fe"], "other_endings": [], "bonding": "shortest distance across 2.54 Å (Fe–Se, the film's atom first); contacts within 1.17 times their covalent radii and 0.7 Å of both atoms' shortest: Fe–Se 5.0 per nm² at 2.54–2.75 Å", "magnetism": ["bulk Fe₂O₃ is antiferromagnetic, with 3.9 µB on Fe, which came lowest from 10 collinear starts in VASP's r²SCAN before it was relaxed, by 102 meV for each magnetic atom; longer and non-collinear orders weren't tried, and the real crystal's may differ", "in our DFT code's spheres, which differ from VASP's, its magnetic atoms nearest the interface have 3.3 µB on Fe, against 3.2 µB on Fe at the bare face; inside the slab they have 3.6 µB on Fe", "Fe₂O₃'s cells are counted as magnetic ones, and its slab's moments needn't cancel", "with spins started as in the bulk, the joined cell has 0.3 µB, and its parts 0.0"], "moments_of_the_structures_atoms_bohr_magnetons": [-0.0, 0.0, -0.0, -0.0, 0.0, -0.0, -0.0, 0.0, -0.0, 0.0, 0.0, -0.01, 0.01, -0.01, 0.01, -0.0, 0.0, -0.0, -0.0, -0.0, -0.0, -0.0, -0.0, -0.0, 0.0, 0.0, -0.01, 0.01, 0.0, 0.01, -0.0, 0.0, -0.0, -0.0, -0.0, -0.0, -0.0, -0.0, -0.0, 0.0, 0.0, -0.01, 0.01, 0.0, 0.01, -0.0, 0.0, -0.0, -0.0, 0.0, -0.0, -0.0, 0.0, -0.0, 0.0, -0.0, -0.01, 0.01, 0.0, 0.01, 3.23, -0.01, -0.01, -0.01, -3.53, -3.64, 0.02, 0.02, 0.02, 3.57, 3.61, 0.0, 0.0, 0.0, -3.6, -3.6, -0.0, -0.0, -0.0, 3.61, 3.61, 0.0, 0.0, 0.0, -3.6, -3.6, -0.0, -0.0, -0.0, 3.61, 3.61, 0.0, 0.0, 0.0, -3.6, -3.6, -0.0, -0.0, -0.0, 3.62, 3.59, 0.03, 0.02, 0.02, -3.59, -3.5, 0.03, 0.02, 0.03, 3.26, 3.23, -0.01, -0.01, -0.01, -3.53, -3.64, 0.02, 0.02, 0.02, 3.57, 3.61, 0.0, 0.0, 0.0, -3.6, -3.6, -0.0, -0.0, -0.0, 3.61, 3.61, 0.0, 0.0, 0.0, -3.6, -3.6, -0.0, -0.0, -0.0, 3.61, 3.61, 0.0, 0.0, 0.0, -3.6, -3.6, -0.0, -0.0, -0.0, 3.62, 3.59, 0.02, 0.02, 0.03, -3.62, -3.52, 0.01, 0.02, 0.02, 3.26, 3.23, -0.01, -0.01, -0.01, -3.53, -3.64, 0.02, 0.02, 0.02, 3.57, 3.61, 0.0, 0.0, 0.0, -3.6, -3.6, -0.0, -0.0, -0.0, 3.61, 3.61, 0.0, 0.0, 0.0, -3.6, -3.6, -0.0, -0.0, -0.0, 3.61, 3.61, 0.0, 0.0, 0.0, -3.6, -3.6, -0.0, -0.0, -0.0, 3.62, 3.59, 0.02, 0.02, 0.02, -3.64, -3.47, -0.0, -0.0, -0.0, 3.26], "structure": {"cell_A": [[8.295, 0.0, 0.0], [-4.148, 7.184, 0.0], [0.0, 0.0, 64.0]], "symbols": "Se Bi Se Bi Se Se Bi Se Bi Se Se Bi Se Bi Se Se Bi Se Bi Se Se Bi Se Bi Se Se Bi Se Bi Se Se Bi Se Bi Se Se Bi Se Bi Se Se Bi Se Bi Se Se Bi Se Bi Se Se Bi Se Bi Se Se Bi Se Bi Se Fe O O O Fe Fe O O O Fe Fe O O O Fe Fe O O O Fe Fe O O O Fe Fe O O O Fe Fe O O O Fe Fe O O O Fe Fe O O O Fe Fe O O O Fe Fe O O O Fe Fe O O O Fe Fe O O O Fe Fe O O O Fe Fe O O O Fe Fe O O O Fe Fe O O O Fe Fe O O O Fe Fe O O O Fe Fe O O O Fe Fe O O O Fe Fe O O O Fe Fe O O O Fe Fe O O O Fe Fe O O O Fe Fe O O O Fe Fe O O O Fe Fe O O O Fe Fe O O O Fe Fe O O O Fe", "substrate_atoms": 60, "positions_from_the_learned_potential_A": [[2.08, 3.6, 6.75], [2.08, 1.2, 8.29], [0.01, 2.4, 10.22], [-0.0, 0.0, 12.14], [2.07, 1.2, 13.7], [-0.0, 2.39, 16.45], [-0.0, 0.0, 18.01], [2.07, 1.2, 19.94], [-0.0, 2.39, 21.88], [0.0, 0.0, 23.44], [2.07, 1.2, 26.18], [-0.0, 2.39, 27.74], [0.05, 0.03, 29.69], [2.0, 1.16, 31.56], [-0.0, 2.35, 33.12], [4.16, 0.01, 6.75], [0.01, 4.8, 8.29], [-2.07, 5.99, 10.22], [-2.07, 3.59, 12.14], [0.0, 4.79, 13.7], [-2.07, 5.99, 16.45], [-2.07, 3.59, 18.01], [-0.0, 4.79, 19.94], [-2.07, 5.99, 21.88], [-2.07, 3.59, 23.44], [-0.0, 4.79, 26.18], [-2.07, 5.99, 27.74], [6.17, 3.58, 29.68], [-0.03, 4.79, 31.57], [-2.1, 5.99, 33.12], [-2.07, 3.6, 6.75], [6.23, 1.2, 8.29], [4.15, 2.4, 10.22], [4.15, 0.0, 12.14], [6.22, 1.2, 13.7], [4.15, 2.39, 16.45], [4.15, 0.0, 18.01], [6.22, 1.2, 19.94], [4.15, 2.39, 21.88], [4.15, 0.0, 23.44], [6.22, 1.2, 26.18], [4.15, 2.39, 27.74], [-0.0, 7.16, 29.66], [6.21, 1.23, 31.63], [4.25, 2.47, 33.16], [0.01, 0.01, 6.75], [4.15, 4.8, 8.29], [2.08, 5.99, 10.22], [2.07, 3.59, 12.14], [4.15, 4.79, 13.7], [2.07, 5.99, 16.45], [2.07, 3.59, 18.01], [4.15, 4.79, 19.94], [2.07, 5.99, 21.88], [2.07, 3.59, 23.44], [4.15, 4.79, 26.18], [2.07, 5.99, 27.74], [2.06, 3.59, 29.66], [4.19, 4.76, 31.6], [1.98, 5.96, 33.11], [3.79, 5.66, 57.25], [2.32, 1.79, 57.02], [3.73, 3.93, 57.02], [1.17, 4.08, 57.02], [5.17, 3.27, 56.04], [2.41, 3.27, 55.73], [5.19, 4.75, 54.69], [3.88, 2.54, 54.69], [6.45, 2.51, 54.69], [3.79, 0.87, 53.8], [5.17, 3.27, 53.27], [3.78, 4.22, 52.39], [0.9, 3.98, 52.39], [-1.6, 4.0, 52.39], [2.41, 3.27, 51.49], [3.79, 5.66, 50.93], [2.42, 4.71, 50.04], [1.15, 2.55, 50.04], [3.66, 2.54, 50.04], [5.17, 3.27, 49.16], [2.41, 3.27, 48.57], [5.16, 1.82, 47.7], [-1.86, 3.98, 47.7], [3.93, 4.0, 47.7], [3.79, 0.87, 46.8], [5.17, 3.27, 46.25], [3.8, 2.32, 45.35], [2.53, 4.95, 45.35], [5.04, 4.93, 45.35], [2.41, 3.27, 44.48], [3.79, 5.66, 43.89], [2.4, 1.82, 43.01], [3.67, 3.98, 43.01], [1.16, 4.0, 43.01], [5.17, 3.27, 42.12], [2.41, 3.27, 41.56], [5.18, 4.71, 40.66], [3.92, 2.55, 40.66], [6.42, 2.54, 40.66], [3.79, 0.87, 39.79], [5.18, 3.26, 39.24], [3.78, 4.19, 38.39], [0.93, 4.0, 38.37], [-1.63, 4.03, 38.34], [2.41, 3.27, 37.36], [3.8, 5.65, 37.01], [2.49, 4.73, 36.08], [1.1, 2.61, 36.05], [3.64, 2.46, 36.13], [5.15, 3.24, 35.66], [-0.36, 3.27, 57.25], [2.32, 6.58, 57.02], [-0.41, 1.53, 57.02], [5.32, 1.69, 57.02], [1.03, 0.87, 56.04], [6.56, 0.87, 55.73], [1.04, 2.36, 54.69], [8.03, 0.14, 54.69], [2.31, 0.12, 54.69], [3.79, 5.66, 53.8], [1.03, 0.87, 53.27], [-0.37, 1.82, 52.39], [5.05, 1.59, 52.39], [2.54, 1.61, 52.39], [6.56, 0.87, 51.49], [-0.36, 3.27, 50.93], [6.57, 2.32, 50.04], [5.3, 0.16, 50.04], [7.8, 0.14, 50.04], [1.03, 0.87, 49.16], [6.56, 0.87, 48.57], [-3.13, 6.61, 47.7], [2.28, 1.59, 47.7], [-0.22, 1.61, 47.7], [3.79, 5.66, 46.8], [1.03, 0.87, 46.25], [3.8, 7.11, 45.35], [6.68, 2.55, 45.35], [0.89, 2.54, 45.35], [6.56, 0.87, 44.48], [-0.36, 3.27, 43.89], [2.4, 6.61, 43.01], [-0.48, 1.59, 43.01], [5.31, 1.61, 43.01], [1.03, 0.87, 42.12], [6.56, 0.87, 41.56], [1.04, 2.32, 40.66], [8.06, 0.16, 40.66], [2.27, 0.14, 40.66], [3.79, 5.66, 39.78], [1.02, 0.86, 39.24], [-0.37, 1.78, 38.34], [5.09, 1.59, 38.38], [2.51, 1.62, 38.38], [6.55, 0.87, 37.31], [-0.36, 3.29, 36.99], [6.65, 2.36, 36.02], [5.23, 0.22, 36.04], [7.78, 0.04, 36.0], [1.01, 0.88, 35.79], [3.79, 0.87, 57.25], [-1.83, 4.18, 57.02], [-0.41, 6.32, 57.02], [-2.97, 6.48, 57.02], [1.03, 5.66, 56.04], [-1.74, 5.66, 55.73], [1.04, 7.15, 54.69], [-0.27, 4.93, 54.69], [2.31, 4.91, 54.69], [-0.36, 3.27, 53.8], [1.03, 5.66, 53.27], [-0.37, 6.61, 52.39], [-3.25, 6.37, 52.39], [2.54, 6.39, 52.39], [-1.74, 5.66, 51.49], [3.79, 0.87, 50.93], [-1.73, 7.11, 50.04], [5.3, 4.95, 50.04], [-0.49, 4.93, 50.04], [1.03, 5.66, 49.16], [-1.74, 5.66, 48.57], [1.01, 4.22, 47.7], [2.28, 6.37, 47.7], [-0.22, 6.39, 47.7], [-0.36, 3.27, 46.8], [1.03, 5.66, 46.25], [-0.35, 4.71, 45.35], [2.53, 0.16, 45.35], [5.04, 0.14, 45.35], [-1.74, 5.66, 44.48], [3.79, 0.87, 43.89], [-1.75, 4.22, 43.01], [-0.48, 6.37, 43.01], [-2.99, 6.39, 43.01], [1.03, 5.66, 42.12], [-1.74, 5.66, 41.56], [1.04, 7.11, 40.66], [-0.23, 4.95, 40.66], [2.27, 4.93, 40.66], [-0.35, 3.27, 39.78], [1.03, 5.67, 39.24], [-0.38, 6.56, 38.35], [-3.2, 6.39, 38.33], [2.52, 6.42, 38.36], [-1.73, 5.65, 37.28], [3.79, 0.86, 37.03], [-1.65, 7.15, 36.02], [5.24, 4.97, 36.01], [-0.47, 4.86, 35.98], [1.07, 5.68, 35.63]], "relaxed_positions_A": [[2.08, 3.6, 6.75], [2.08, 1.2, 8.29], [0.01, 2.4, 10.22], [0.0, 0.0, 12.14], [2.07, 1.2, 13.7], [0.0, 2.39, 16.45], [0.0, 0.0, 18.01], [2.07, 1.2, 19.94], [0.0, 2.39, 21.88], [0.0, 0.0, 23.44], [2.07, 1.2, 26.18], [0.0, 2.39, 27.74], [0.03, 0.02, 29.7], [2.02, 1.16, 31.55], [0.04, 2.28, 33.2], [4.16, 0.01, 6.75], [0.01, 4.8, 8.29], [-2.07, 5.99, 10.22], [-2.07, 3.59, 12.14], [0.0, 4.79, 13.7], [-2.07, 5.99, 16.45], [-2.07, 3.59, 18.01], [0.0, 4.79, 19.94], [-2.07, 5.99, 21.88], [-2.07, 3.59, 23.44], [0.0, 4.79, 26.18], [-2.07, 5.99, 27.74], [6.19, 3.58, 29.7], [-0.0, 4.81, 31.54], [-2.1, 6.0, 33.15], [-2.07, 3.6, 6.75], [6.23, 1.2, 8.29], [4.15, 2.4, 10.22], [4.15, 0.0, 12.14], [6.22, 1.2, 13.7], [4.15, 2.39, 16.45], [4.15, 0.0, 18.01], [6.22, 1.2, 19.94], [4.15, 2.39, 21.88], [4.15, 0.0, 23.44], [6.22, 1.2, 26.18], [4.15, 2.39, 27.74], [0.02, 7.14, 29.71], [6.24, 1.22, 31.62], [4.23, 2.46, 33.15], [0.01, 0.01, 6.75], [4.15, 4.8, 8.29], [2.08, 5.99, 10.22], [2.07, 3.59, 12.14], [4.15, 4.79, 13.7], [2.07, 5.99, 16.45], [2.07, 3.59, 18.01], [4.15, 4.79, 19.94], [2.07, 5.99, 21.88], [2.07, 3.59, 23.44], [4.15, 4.79, 26.18], [2.07, 5.99, 27.74], [2.06, 3.6, 29.68], [4.22, 4.77, 31.55], [2.03, 5.97, 33.1], [3.79, 5.67, 57.37], [2.32, 1.79, 57.13], [3.73, 3.93, 57.14], [1.17, 4.09, 57.13], [5.17, 3.27, 56.15], [2.4, 3.27, 55.84], [5.18, 4.76, 54.81], [3.87, 2.54, 54.81], [6.45, 2.52, 54.81], [3.79, 0.88, 53.92], [5.17, 3.27, 53.38], [3.77, 4.22, 52.5], [0.9, 3.98, 52.5], [-1.61, 4.0, 52.5], [2.4, 3.27, 51.61], [3.79, 5.67, 51.05], [2.41, 4.72, 50.15], [1.15, 2.56, 50.15], [3.65, 2.54, 50.15], [5.17, 3.27, 49.28], [2.4, 3.27, 48.69], [5.16, 1.83, 47.81], [-1.87, 3.98, 47.82], [3.92, 4.0, 47.81], [3.79, 0.88, 46.92], [5.17, 3.27, 46.36], [3.8, 2.32, 45.46], [2.53, 4.95, 45.46], [5.03, 4.93, 45.46], [2.4, 3.27, 44.59], [3.79, 5.67, 44.0], [2.39, 1.83, 43.13], [3.66, 3.98, 43.13], [1.16, 4.0, 43.13], [5.17, 3.27, 42.23], [2.4, 3.27, 41.67], [5.18, 4.72, 40.78], [3.91, 2.56, 40.77], [6.42, 2.54, 40.77], [3.78, 0.88, 39.89], [5.18, 3.27, 39.29], [3.76, 4.18, 38.43], [0.93, 4.0, 38.42], [-1.65, 4.05, 38.38], [2.4, 3.27, 37.42], [3.8, 5.68, 37.02], [2.44, 4.78, 36.11], [1.09, 2.53, 36.12], [3.71, 2.49, 36.17], [5.14, 3.24, 35.41], [-0.36, 3.27, 57.37], [2.32, 6.58, 57.13], [-0.42, 1.54, 57.14], [5.32, 1.69, 57.13], [1.02, 0.88, 56.15], [6.55, 0.88, 55.84], [1.04, 2.36, 54.81], [8.02, 0.15, 54.81], [2.3, 0.12, 54.81], [3.79, 5.67, 53.92], [1.02, 0.88, 53.38], [-0.37, 1.83, 52.5], [5.04, 1.59, 52.5], [2.54, 1.61, 52.5], [6.55, 0.88, 51.61], [-0.36, 3.27, 51.05], [6.56, 2.32, 50.15], [5.29, 0.16, 50.15], [7.8, 0.15, 50.15], [1.02, 0.88, 49.28], [6.55, 0.88, 48.69], [-3.14, 6.62, 47.81], [2.28, 1.59, 47.82], [-0.23, 1.61, 47.81], [3.79, 5.67, 46.92], [1.02, 0.88, 46.36], [3.8, 7.11, 45.46], [6.68, 2.56, 45.46], [0.89, 2.54, 45.46], [6.55, 0.88, 44.59], [-0.36, 3.27, 44.0], [2.39, 6.62, 43.13], [-0.49, 1.59, 43.13], [5.3, 1.61, 43.13], [1.02, 0.88, 42.23], [6.55, 0.88, 41.67], [1.03, 2.32, 40.78], [8.06, 0.16, 40.77], [2.27, 0.15, 40.77], [3.78, 5.66, 39.89], [1.01, 0.87, 39.29], [-0.39, 1.78, 38.39], [5.1, 1.59, 38.42], [2.51, 1.64, 38.44], [6.55, 0.88, 37.35], [-0.37, 3.29, 37.01], [6.59, 2.4, 36.04], [5.21, 0.16, 36.07], [7.85, 0.08, 36.03], [1.0, 0.91, 35.38], [3.79, 0.88, 57.37], [-1.83, 4.19, 57.13], [-0.42, 6.33, 57.14], [-2.98, 6.48, 57.13], [1.02, 5.67, 56.15], [-1.74, 5.67, 55.84], [1.04, 7.15, 54.81], [-0.27, 4.94, 54.81], [2.3, 4.91, 54.81], [-0.36, 3.27, 53.92], [1.02, 5.67, 53.38], [-0.37, 6.62, 52.5], [-3.25, 6.38, 52.5], [2.54, 6.4, 52.5], [-1.74, 5.67, 51.61], [3.79, 0.88, 51.05], [-1.73, 7.11, 50.15], [5.29, 4.95, 50.15], [-0.5, 4.93, 50.15], [1.02, 5.67, 49.28], [-1.74, 5.67, 48.69], [1.01, 4.22, 47.81], [2.28, 6.38, 47.82], [-0.23, 6.4, 47.81], [-0.36, 3.27, 46.92], [1.02, 5.67, 46.36], [-0.35, 4.72, 45.46], [2.53, 0.16, 45.46], [5.03, 0.15, 45.46], [-1.74, 5.67, 44.59], [3.79, 0.88, 44.0], [-1.76, 4.22, 43.13], [-0.49, 6.38, 43.13], [-2.99, 6.4, 43.13], [1.02, 5.67, 42.23], [-1.74, 5.67, 41.67], [1.03, 7.11, 40.78], [-0.24, 4.95, 40.77], [2.27, 4.93, 40.77], [-0.36, 3.27, 39.88], [1.02, 5.68, 39.29], [-0.4, 6.56, 38.38], [-3.2, 6.39, 38.38], [2.51, 6.44, 38.4], [-1.75, 5.66, 37.31], [3.77, 0.86, 37.05], [-1.72, 7.22, 36.04], [5.2, 4.92, 36.03], [-0.44, 4.88, 36.01], [1.06, 5.68, 35.42]], "largest_force_eV_per_A": 0.058}, "notes_on_the_results": {"warnings": ["Over the whole zone, and with spin–orbit coupling, HSE06 leaves Bi₂Se₃ next to no gap, so it has no band edges to line up.", "The slab of Fe₂O₃ carries a field. The values are less sure for that.", "In the slab of Fe₂O₃, the elements' potentials have shifted from the bulk's by amounts that differ by 0.38 eV, and their mean places its edges.", "Alone, the slab of Fe₂O₃ has states deep in its gap, as a face that isn't fully reconstructed does. Its bare levels, the dipole and the work may therefore be far from a real surface's, and so may the line-up where the crystals hardly bond."], "why_null": "Values of hse06_gap_eV, bare_ionisation_energy_eV, bare_electron_affinity_eV, valence_offset_eV, conduction_offset_eV and alignment that aren't known to be sound are left out."}, "run_times": ["structure search with the learned potential PET-MAD and D3 (210 atoms): 856 s on 16 vCPUs (AMD EPYC).", "r²SCAN+rVV10 potentials and edges of a bulk crystal in our DFT code, 2 runs (5 to 10 atoms): 8 to 10 s each on 16 vCPUs (AMD EPYC, Intel Xeon).", "HSE06 band edges of a bulk crystal in our DFT code, 2 runs (5 to 10 atoms): 9 to 16 s each on 16 vCPUs (AMD EPYC).", "r²SCAN+rVV10 relaxation of a slab in our DFT code, 4 runs (60 to 210 atoms): 35 to 5,425 s each on 16 vCPUs (AMD EPYC, Intel Xeon).", "r²SCAN+rVV10 single point of a slab in our DFT code, 3 runs (60 to 210 atoms): 12 to 1,321 s each on 16 vCPUs (AMD EPYC, Intel Xeon).", "HSE06 band edges of Bi₂Se₃, at listed points and over the zone, in our DFT code (5 atoms): 15 s on 16 vCPUs (AMD EPYC).", "HSE06 band edges of Bi₂Se₃ over the zone, without and with spin–orbit coupling, each started from r²SCAN, in our DFT code (5 atoms): 351 s on 16 vCPUs (Intel Xeon).", "HSE06 band edges of Fe₂O₃, at listed points and over the zone, in our DFT code (10 atoms): 29 s on 16 vCPUs (AMD EPYC)."]}